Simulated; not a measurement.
{"material": "P-3m1 CaCd₂Sb₂(0001) on R-3m RbTbS₂(0001)", "family": "junctions of semiconductors and insulators", "design": {"substrate": "RbTbS2", "film": "CaCd2Sb2", "fit": 1}, "method": "One abrupt interface between two stoichiometric slabs in vacuum, at 0 K, with the film strained to the substrate. Indices are on the axes of each space group's standard setting. Each crystal was relaxed beforehand in r²SCAN+rVV10 in VASP. The learned potential PET-MAD ranked its faces and endings, and with D3 chose the arrangement, and but for magnetic metals and some other magnets set the film's thinning and inner displacements and each slab's far face, which DFT holds as they are. r²SCAN+rVV10 in our DFT code (PAW, 480 eV, dipole correction) relaxed up to 6 Å on each side of the interface, and the same atoms of each slab alone, for up to three pairs of endings. The values are those of the pair with the highest work of separation less the cost of its two cuts, which is the potential's less what the bare slabs gain in DFT. Band edges are those of the unstrained bulk crystals in HSE06, plus any spin–orbit shift from r²SCAN in VASP, lined up by the atoms' potentials in each slab's middle, and followed to the interface along any field there.", "check_against_measurements": {"summary": "The valence offsets were compared with published measurements on 103 pairs, whatever face was measured, and the conduction offsets on 40, many of them derived from measured gaps. They were 0.91 and 0.93 eV off (root mean square). Half of the valence offsets were within 0.38 eV, but 19 missed by over 1 eV, and the worst by 3.9 eV. Sorted afterwards, those with a face that is said to be made neutral by a partly filled plane, or with a warning of a field, did no better than predicting no change, and those with a gap of over 6 eV were about 1.2 eV off. The work and the dipole are unchecked. About a fifth of the library was added after this comparison: most of its magnets, ordered alloys and semimetals, every crystal of over 24 atoms, and those with Pr, Nd or a noble gas.", "properties": {"valence offset": {"bar": "missed, with a mean error in a change of 0.92 eV, against a bar of 0.35 and 1.76 for predicting no change", "least_change_taken_as_resolved": "0.95 eV"}, "conduction offset": {"bar": "missed, with a mean error in a change of 0.70 eV, against a bar of 0.35 and 1.42 for predicting no change", "least_change_taken_as_resolved": "0.95 eV"}}}, "known_limit": "Where our DFT code holds a lanthanide's 4f shell in the core, it uses pslibrary's PAW files with an added f projector. That projector was set by agreement with VASP, so a repeat in VASP isn't wholly independent.", "warnings": ["The 4f electrons of Tb are held in the core, as for a trivalent atom, by pslibrary's PAW files with an added f projector that was set by agreement with VASP.", "Nothing tests how far the two crystals would react in time, or whether this interface could be grown. Other faces, endings or oxygen contents can give very different values."], "caution": "Some of these results are doubtful; see the notes after them.", "substrate": {"formula": "RbTbS2", "space_group": "R-3m", "lattice_lengths_A": [4.062, 4.062, 22.829], "face": "(0001)", "cells_in_the_ending": 2, "outer_planes_before_relaxing": "Rb, S₂ at 2.3 Å", "on_the_relaxed_bare_face": "each element's outermost atom lies at a depth of 0.0 Å for Rb, 2.0 Å for S and 3.5 Å for Tb", "hse06_gap_eV": 3.13, "r2scan_rvv10_gap_without_spin_orbit_coupling_eV": 2.59, "spin_orbit_coupling_included": true, "bare_ionisation_energy_eV": 2.17, "bare_electron_affinity_eV": -0.96}, "film": {"formula": "CaCd2Sb2", "space_group": "P-3m1", "lattice_lengths_A": [4.666, 4.666, 7.579], "face": "(0001)", "cells_in_the_ending": 1, "outer_planes_before_relaxing": "Cd, Sb at 1.0 Å, Ca at 2.8 Å", "on_the_relaxed_bare_face": "each element's outermost atom lies at a depth of 0.0 Å for Cd, 0.5 Å for Sb and 2.5 Å for Ca", "note": "The lattice lengths are the unstrained crystal's, and the bare levels the strained film's.", "hse06_gap_eV": 0.58, "r2scan_rvv10_gap_without_spin_orbit_coupling_eV": 0.54, "spin_orbit_coupling_included": true, "bare_ionisation_energy_eV": 4.1, "bare_electron_affinity_eV": 3.52}, "fit": "3 cells of CaCd₂Sb₂(0001) on 4 of RbTbS₂(0001), with [01-10] along [1-210], in 57.2 Å² and 93 atoms; the film is strained by +0.5% and +0.5% in the plane and −0.2% along its normal", "values": {"valence_offset_eV": -0.3, "conduction_offset_eV": -2.84, "work_of_separation_J_per_m2": 0.22, "shortest_distance_across_A": 3.62, "interface_dipole_eV": 1.64, "alignment": "staggered (type II), with the lower conduction edge in CaCd₂Sb₂ and the higher valence edge in RbTbS₂"}, "standard_errors": {"valence_offset_eV": 0.2, "conduction_offset_eV": 0.2, "interface_dipole_eV": 0.2}, "definitions": {"valence_offset_eV": "The film's valence edge less the substrate's.", "conduction_offset_eV": "The film's conduction edge less the substrate's.", "work_of_separation_J_per_m2": "The energy to part the interface into two relaxed slabs, with the film still strained.", "shortest_distance_across_A": "The shortest distance between an atom of the substrate and one of the film.", "interface_dipole_eV": "How far joining raises the film's levels against the substrate's, from where a common vacuum level puts them.", "standard_errors": "Rough allowances for tied endings, a field in a slab, charge in r²SCAN's bands or a semimetal's gap on the k-mesh. They aren't statistical, and leave out the method's own error."}, "search": ["the learned potential PET-MAD, with D3's dispersion, relaxed 32 placings, and has a work of separation of 0.34 J/m² for this one", "RbTbS₂(0001) is made neutral by a partly filled outer plane, and ends, before relaxing and in 2 cells of its face, in Rb, S₂ at 2.3 Å", "CaCd₂Sb₂ ends, before relaxing and in one cell of its face, in Cd, Sb at 1.0 Å, Ca at 2.8 Å", "the potential has no spin, and was given Y in place of Tb"], "other_endings": [], "bonding": "shortest distance across 3.62 Å (Cd–Rb, the film's atom first); contacts within 1.17 times their covalent radii and 0.7 Å of both atoms' shortest: Cd–Rb 8.7 per nm² at 3.62–4.21 Å, Sb–Rb 3.5 per nm² at 3.78–3.86 Å", "structure": {"cell_A": [[-8.124, 0.0, 0.0], [4.062, -7.036, 0.0], [0.0, 0.0, 60.48]], "symbols": "Rb S S Tb Tb S S Rb Rb S S Tb Tb S S Rb Rb S S Tb Tb S S Rb Rb S S Tb Tb S S Rb Rb S S Tb Tb S S Rb Rb S S Tb Tb S S Rb Cd Sb Ca Sb Cd Cd Sb Ca Sb Cd Cd Sb Ca Sb Cd Cd Sb Ca Sb Cd Cd Sb Ca Sb Cd Cd Sb Ca Sb Cd Cd Sb Ca Sb Cd Cd Sb Ca Sb Cd Cd Sb Ca Sb Cd", "substrate_atoms": 48, "positions_from_the_learned_potential_A": [[-2.06, -3.53, 7.74], [-4.06, -4.69, 9.81], [-0.01, -4.7, 9.78], [0.01, -2.34, 11.23], [-2.05, -5.87, 11.28], [-2.02, -3.51, 12.73], [-0.02, -0.01, 12.73], [-2.03, -1.17, 15.04], [-4.06, -4.69, 15.04], [-2.03, -5.86, 17.37], [-0.0, -2.35, 17.37], [2.03, -3.52, 18.85], [-2.03, -3.52, 18.85], [0.0, -4.69, 20.32], [-4.06, -4.69, 20.32], [0.0, -2.35, 22.65], [-4.06, -2.35, 22.65], [-2.05, -3.52, 24.9], [-6.09, -3.51, 24.9], [-4.08, -4.7, 26.42], [0.01, -4.68, 26.4], [-0.03, -2.36, 27.85], [-2.02, -5.87, 27.85], [-2.16, -3.58, 29.95], [-4.09, -0.02, 7.74], [-6.09, -1.17, 9.81], [-2.04, -1.18, 9.78], [2.04, -5.86, 11.23], [-4.09, -2.36, 11.28], [0.01, -7.03, 12.73], [2.01, -3.52, 12.73], [0.0, -4.69, 15.04], [-6.09, -1.17, 15.04], [-4.06, -2.35, 17.37], [2.03, -5.86, 17.37], [0.0, 0.0, 18.85], [-4.06, 0.0, 18.85], [-2.03, -1.17, 20.32], [-6.09, -1.17, 20.32], [2.03, -5.86, 22.65], [-2.03, -5.86, 22.65], [-4.08, -0.01, 24.91], [-4.06, -7.03, 24.9], [-6.13, -1.19, 26.45], [-2.02, -1.16, 26.4], [2.04, -5.85, 27.83], [-4.07, -2.33, 27.85], [0.1, -6.97, 29.97], [-0.58, -4.07, 52.74], [-1.94, -1.73, 52.22], [-3.29, -4.07, 50.26], [-0.58, -4.07, 48.49], [-1.93, -1.73, 47.49], [-0.58, -4.07, 45.52], [-1.94, -1.73, 44.51], [-3.29, -4.07, 42.72], [-0.58, -4.07, 40.93], [-1.93, -1.73, 39.92], [-0.58, -4.07, 37.96], [-1.94, -1.73, 36.92], [-3.38, -4.08, 35.24], [-0.5, -4.09, 33.23], [-1.91, -1.71, 33.1], [3.48, -6.42, 52.74], [2.12, -4.07, 52.22], [0.77, -6.42, 50.26], [3.48, -6.42, 48.49], [2.13, -4.07, 47.49], [3.48, -6.42, 45.52], [2.13, -4.07, 44.51], [0.77, -6.42, 42.72], [3.48, -6.42, 40.93], [2.13, -4.07, 39.92], [3.48, -6.42, 37.96], [2.12, -4.07, 37.0], [0.8, -6.35, 35.25], [3.41, -6.31, 33.14], [2.1, -4.03, 32.25], [-4.65, -1.73, 52.74], [-1.94, -6.42, 52.22], [0.77, -1.73, 50.26], [-4.64, -1.73, 48.49], [-1.93, -6.42, 47.49], [-4.65, -1.73, 45.52], [-1.94, -6.42, 44.51], [0.77, -1.73, 42.72], [-4.64, -1.73, 40.93], [-1.93, -6.42, 39.92], [-4.65, -1.73, 37.96], [-1.94, -6.42, 36.93], [0.82, -1.79, 35.25], [-4.68, -1.79, 33.19], [-1.98, -6.43, 32.99]], "relaxed_positions_A": [[-2.06, -3.53, 7.74], [-4.06, -4.69, 9.81], [-0.01, -4.7, 9.78], [0.01, -2.34, 11.23], [-2.05, -5.87, 11.28], [-2.02, -3.51, 12.73], [-0.02, -0.01, 12.73], [-2.03, -1.17, 15.04], [-4.06, -4.69, 15.04], [-2.03, -5.86, 17.37], [0.0, -2.35, 17.37], [2.03, -3.52, 18.85], [-2.03, -3.52, 18.85], [0.0, -4.69, 20.32], [-4.06, -4.69, 20.32], [0.0, -2.35, 22.65], [-4.06, -2.35, 22.65], [-2.04, -3.51, 24.97], [-6.09, -3.51, 24.96], [-4.08, -4.69, 26.45], [0.01, -4.67, 26.44], [-0.02, -2.35, 27.93], [-2.03, -5.87, 27.92], [-2.13, -3.57, 29.93], [-4.09, -0.02, 7.74], [-6.09, -1.17, 9.81], [-2.04, -1.18, 9.78], [2.04, -5.86, 11.23], [-4.09, -2.36, 11.28], [0.01, -7.03, 12.73], [2.01, -3.52, 12.73], [0.0, -4.69, 15.04], [-6.09, -1.17, 15.04], [-4.06, -2.35, 17.37], [2.03, -5.86, 17.37], [0.0, 0.0, 18.85], [-4.06, 0.0, 18.85], [-2.03, -1.17, 20.32], [-6.09, -1.17, 20.32], [2.03, -5.86, 22.65], [-2.03, -5.86, 22.65], [-4.07, -0.0, 24.98], [-4.06, -7.03, 24.97], [-6.13, -1.18, 26.48], [-2.02, -1.16, 26.45], [2.04, -5.83, 27.92], [-4.08, -2.33, 27.91], [0.08, -7.0, 29.94], [-0.58, -4.09, 52.77], [-1.94, -1.75, 52.24], [-3.29, -4.09, 50.28], [-0.58, -4.09, 48.52], [-1.93, -1.75, 47.51], [-0.58, -4.09, 45.54], [-1.94, -1.75, 44.54], [-3.29, -4.09, 42.75], [-0.58, -4.09, 40.96], [-1.93, -1.75, 39.95], [-0.58, -4.09, 37.98], [-1.93, -1.74, 36.96], [-3.36, -4.09, 35.2], [-0.49, -4.12, 33.29], [-1.9, -1.72, 33.03], [3.48, -6.44, 52.77], [2.12, -4.09, 52.24], [0.77, -6.44, 50.28], [3.48, -6.44, 48.52], [2.13, -4.09, 47.51], [3.48, -6.44, 45.54], [2.13, -4.09, 44.54], [0.77, -6.44, 42.75], [3.48, -6.44, 40.96], [2.13, -4.09, 39.95], [3.48, -6.44, 37.98], [2.13, -4.09, 37.02], [0.8, -6.38, 35.22], [3.41, -6.32, 33.24], [2.11, -4.04, 32.15], [-4.65, -1.75, 52.77], [-1.94, -6.44, 52.24], [0.77, -1.75, 50.28], [-4.64, -1.75, 48.52], [-1.93, -6.44, 47.51], [-4.65, -1.75, 45.54], [-1.94, -6.44, 44.54], [0.77, -1.75, 42.75], [-4.64, -1.75, 40.96], [-1.93, -6.44, 39.95], [-4.65, -1.75, 37.98], [-1.94, -6.43, 36.97], [0.82, -1.79, 35.2], [-4.68, -1.82, 33.25], [-1.98, -6.45, 32.94]], "largest_force_eV_per_A": 0.035}, "notes_on_the_results": {"warnings": ["RbTbS₂'s bare levels, and so the dipole, are those of its partly filled plane, and may be far from a real surface's. So may the line-up, where the crystals hardly bond.", "In r²SCAN's narrower gaps the two crystals' bands overlap, so charge that passes between them may make the offsets too small."]}, "run_times": ["structure search with the learned potential PET-MAD and D3 (93 atoms): 103 s on 16 vCPUs (Intel Xeon).", "r²SCAN+rVV10 potentials and edges of a bulk crystal in our DFT code, 2 runs (4 to 5 atoms): 4 to 5 s each on 16 vCPUs (AMD EPYC).", "HSE06 band edges of a bulk crystal in our DFT code (4 atoms): 20 s on 16 vCPUs (AMD EPYC).", "HSE06 band edges of a bulk crystal in our DFT code (5 atoms): 7 s on 16 vCPUs (AMD EPYC).", "r²SCAN+rVV10 relaxation of a slab in our DFT code, 3 runs (45 to 93 atoms): 18 to 421 s each on 16 vCPUs (Intel Xeon).", "r²SCAN+rVV10 single point of a slab in our DFT code, 3 runs (45 to 93 atoms): 48 to 403 s each on 16 vCPUs (Intel Xeon)."]}